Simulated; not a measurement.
{"formula": "Cu3TaTeSe3", "space_group": "R3m", "property": "lattice thermal conductivity", "of": {"temperature_K": 300}, "method": {"name": "the phonons' Boltzmann equation with three-phonon, four-phonon and isotope scattering, and wave-like tunnelling between branches, on forces from r²SCAN", "program": "The DFT code, phono3py 4.13 and FourPhonon 1.3, with our own scripts for the force constants", "known_error": "In our test of r²SCAN near 300 K on 44 crystals that are bonded in three dimensions, it lay typically 13% above single crystals' measured values and 50% above polycrystals', and one in ten was off by a factor of 2."}, "notes": ["Te and Se are ordered here on sites with like surroundings, over which a real sample may mix them at random. The conductivity is the ordered model's. Scattering by disorder is left out, so the disordered alloy's may be several times lower, above all where it mixes unlike masses.", "The conductivity is a mean over directions, for the perfect lattice as it is at 0 K, whether or not that survives to this temperature.", "The force constants were fitted to the forces in 170 randomly displaced supercells, with Born charges found by perturbation theory with r²SCAN.", "The strongest bonds set the cubic forces' share, which says little of a loosely held atom.", "The carriers' medians are weighted by the heat that each mode carries, and that of the free path needn't be the product of the other two. These medians follow whichever modes still carry the heat, so more scattering can raise them.", "Branches are counted from the lowest at each wavevector.", "The phonons' mesh has 1,701 wavevectors, and a listed mode's share of the heat is that of all its equivalent wavevectors together. The modes nearest Γ also stand for the longer waves that the mesh misses, so their shares, and those of the lowest frequencies, depend on the mesh.", "Tunnelling between branches is in the conductivity, and is left out of the shares of the heat and of the medians.", "The grains' walls are taken to scatter every phonon. The values by axis within one grain include tunnelling.", "Wavevectors q are in the reciprocal axes of the conventional cell.", "The values leave out spin–orbit coupling.", "The remaining notes are on the crystal's structure and ground state.", "r²SCAN puts Cu's and Ag's filled d levels too high, so such a compound's gap is typically 0.6 to 1.1 eV too narrow, and can close."], "values": {"conductivity_W_per_m_K": 4.4, "conductivity_by_axis_W_per_m_K": {"a": 4.3, "b": 4.3, "c": 4.7}, "isotopically_pure_conductivity_W_per_m_K": 4.5, "conductivity_in_100_nm_grains_W_per_m_K": 2.3, "conductivity_by_axis_within_one_100_nm_grain_W_per_m_K": {"a": 2.2, "b": 2.2, "c": 2.3}, "frequency_below_which_heat_is_carried_in_100_nm_grains_cm-1": {"50%": 39, "90%": 67}, "percent_of_heat_by_the_lowest_three_branches_in_100_nm_grains": 86, "lattice_thermal_diffusivity_mm2_per_s": 2.7, "isochoric_heat_capacity_MJ_per_m3_K": 1.67, "heat_carriers": {"median_free_path_nm": 100, "median_speed_km_per_s": 1.8, "median_lifetime_ps": 57, "percent_of_heat_capacity_that_carries_half_the_heat": 0.84}, "frequency_below_which_heat_is_carried_cm-1": {"50%": 31, "90%": 57}, "percent_of_heat_by_frequency_cm-1": {"0 to 10": 2, "10 to 20": 22, "20 to 30": 23, "30 to 40": 25, "40 to 50": 13, "50 to 60": 7, "60 to 70": 3, "over 70": 5}, "percent_of_heat_by_branch": {"1": 31, "2": 29, "3": 32, "4": 3, "5": 1, "6": 1, "7 to 24": 3}, "modes_that_carry_the_most_heat": [{"branch": 3, "at": "q = (1/9, 0, 0)", "equivalent_wavevectors": 6, "frequency_cm-1": 17, "speed_km_per_s": 3.1, "lifetime_ps": 150, "percent_of_heat": 4.6}, {"branch": 3, "at": "q = (0, 0, 1/7)", "equivalent_wavevectors": 2, "frequency_cm-1": 16, "speed_km_per_s": 3.2, "lifetime_ps": 310, "percent_of_heat": 3.4}, {"branch": 3, "at": "q = (0, 1/9, 1/7)", "equivalent_wavevectors": 6, "frequency_cm-1": 23, "speed_km_per_s": 3.1, "lifetime_ps": 99, "percent_of_heat": 2.7}, {"branch": 2, "at": "q = (1/9, 0, 0)", "equivalent_wavevectors": 6, "frequency_cm-1": 11, "speed_km_per_s": 2.1, "lifetime_ps": 180, "percent_of_heat": 2.4}, {"branch": 3, "at": "q = (1/9, 0, 1/7)", "equivalent_wavevectors": 6, "frequency_cm-1": 24, "speed_km_per_s": 3.3, "lifetime_ps": 80, "percent_of_heat": 2.4}, {"branch": 1, "at": "q = (1/9, 0, 0)", "equivalent_wavevectors": 6, "frequency_cm-1": 10, "speed_km_per_s": 1.9, "lifetime_ps": 180, "percent_of_heat": 2.0}, {"branch": 3, "at": "q = (1/9, 1/9, 1/7)", "equivalent_wavevectors": 12, "frequency_cm-1": 33, "speed_km_per_s": 3.0, "lifetime_ps": 49, "percent_of_heat": 1.9}, {"branch": 3, "at": "q = (1/9, 1/9, 0)", "equivalent_wavevectors": 6, "frequency_cm-1": 28, "speed_km_per_s": 2.9, "lifetime_ps": 91, "percent_of_heat": 1.8}], "heat_capacity_weighted_anharmonic_linewidth_percent_of_frequency": 1.6, "cubic_forces_at_classical_thermal_displacements_percent_of_harmonic": 20, "four_phonon_percent_of_heat_carrying_phonons_scattering": 7, "tunnelling_percent_of_conductivity": 1}, "structure": {"cell": {"a": 8.197, "c": 9.766}, "sites": [["Cu", "9b", 0.1654, 0.8346, 0], ["Ta", "3a", 0, 0, 0.1674], ["Te", "3a", 0, 0, 0.4388], ["Se", "9b", 0.1716, 0.8284, 0.7498]], "relaxed_in": "r²SCAN", "starting_structure": "a guess, made by putting other elements into another crystal's structure, and relaxing or resizing it with learned potentials"}, "ground_state": {"method": "r²SCAN", "program": "dft", "energy_above_hull_meV_per_atom": 0, "magnetic_order": "none"}, "notes_on_the_results": {"notes": ["The conductivity would be 8% higher without four-phonon scattering, and 1% lower in the relaxation-time approximation.", "Our own correction for the longest sound waves, which phono3py's mesh samples poorly, gives 11% of the conductivity.", "By the fitted force constants, the lowest optical mode at Γ is 71 cm⁻¹, with 48% of its kinetic energy on Cu, 28% on Te and 23% on Se; and the lowest mode of the waves that double the cell, at q = (1/2, 0, 1/2), is 37 cm⁻¹, with 35% of its kinetic energy on Se, 27% on Cu, 26% on Ta and 12% on Te. Under 40 cm⁻¹ the fit can be off by tens of cm⁻¹, and can hide a weak instability. A mode can be low because its atoms are heavy, so these shares needn't show which atom is held most loosely.", "A separate calculation of its harmonic spectrum, by frozen waves, found no imaginary mode at its own wavevectors."]}, "run_times": {"this_property": ["Drawing of randomly displaced supercells: 2 s on 4 vCPUs (AMD EPYC).", "r²SCAN single point, 60 runs: from 11 s (32 atoms, 12 k-points) to 30 s (40 atoms, 12 k-points) on 16 vCPUs, summing to 18 min.", "r²SCAN single point, 114 runs: from 17 s (24 atoms, 2×2×2 k-mesh) to 55 s (40 atoms, 6 k-points) on 4 vCPUs (AMD EPYC), summing to 66 min.", "r²SCAN DFPT permittivity and Born charges with their ground state (8 atoms, 108 k-points, further k-points of its own for the field's response): 22 s on 16 vCPUs (AMD EPYC).", "phono3py and FourPhonon, phonon Boltzmann transport with three-phonon scattering and randomly sampled four-phonon processes, after a fit of force constants to given forces (8 atoms, 1,701 three-phonon q-points): 2.8 min on 16 vCPUs (Intel Xeon).", "Together these used 10 vCPU-hours."]}}